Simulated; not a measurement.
{"formula": "RaSn2O2(OH)2", "space_group": "P2_1/m", "property": "Bader charges", "method": {"name": "r²SCAN+rVV10, with Bader's analysis of the density", "program": "our DFT code", "known_error": "In our tests on over 100 crystals, our DFT code's and VASP's mean charges of an element differed by 0.01 e in the median, and by about 0.3 e at most, in perchlorates, where our DFT code's match a calculation with all the electrons."}, "notes": ["Sites are numbered by element in the order of the structure's list, and are given only where an element's atoms differ by 0.05 e or more.", "A Bader charge is not an oxidation state: in a salt it's usually smaller, and in an alloy it also counts how the atoms share the space.", "Our own script averages the atoms' charges, and gives any maximum of the density on a bond between two like atoms of a non-metal or metalloid to those atoms.", "The values leave out spin–orbit coupling.", "The remaining notes are on the crystal's structure and ground state.", "Nearly all the compounds of Ra from which the hull is built are copies of like elements' compounds, so a missing competing phase is likelier than usual.", "The gap in r²SCAN+rVV10 is typically 20 to 30% too narrow, by our tests."], "values": {"mean_charges_e": {"Ra": 1.67, "Sn": 1.28, "O": -1.34, "H": 0.57}, "charges_of_unlike_sites_e": {"O1": -1.34, "O2": -1.29, "O3": -1.36, "H1": 0.6, "H2": 0.54}, "mean_basin_volumes_Å3": {"Ra": 29.1, "Sn": 25.5, "O": 16.5, "H": 2.6}}, "structure": {"cell": {"a": 7.313, "b": 5.781, "c": 7.625, "beta": 109.81}, "sites": [["Ra", "2e", 0.2027, 0.25, 0.4412], ["Sn", "2e", 0.0883, 0.25, 0.8952], ["Sn", "2e", 0.6527, 0.25, 0.1388], ["O", "2e", 0.5421, 0.25, 0.3555], ["O", "2e", 0.7953, 0.25, 0.7108], ["O", "4f", 0.1435, 0.5014, 0.7307], ["H", "2e", 0.6463, 0.25, 0.4776], ["H", "2e", 0.7086, 0.25, 0.7829]], "relaxed_in": "r²SCAN+rVV10", "starting_structure": "a guess, made by putting other elements into another crystal's structure, with its cell estimated from like compounds, by learned potentials and a fit to DFT's volumes"}, "ground_state": {"method": "r²SCAN+rVV10", "program": "our DFT code", "energy_above_hull_meV_per_atom": 13, "magnetic_order": "none"}, "notes_on_the_results": {"notes": ["The remaining notes are on the crystal's structure and ground state.", "The crystal's relaxation began in space group P2_1 with 18 atoms in the primitive cell, and ended within 0.03 Å of the higher symmetry of space group P2_1/m."]}, "run_times": {"this_property": ["Our DFT code, r²SCAN+rVV10 single point with Bader charges (18 atoms, 120 k-points): 29 s on 16 vCPUs (Intel Xeon)."]}}